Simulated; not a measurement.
{"series": "Ag at the Σ5 (310)[001] symmetric tilt boundary of bcc metals", "what_changes": "the host", "about": "These values are gathered from the members' own records, and the series may have further members that aren't given here. A pair of members is compared in the methods that have both. The methods disagree on it if two put it in opposite orders, each by more than any stated margin, and it's otherwise too close to tell if one is within that margin. Signs are counted likewise. A percentage is null where the mean size is within the margin. Agreement between methods doesn't show that they're right.", "quantities": [{"quantity": "segregation energy, in eV: the guest's lowest form at the boundary less its lowest in the bulk, so negative where it's bound", "methods_and_checks": ["r²SCAN relaxations, from a learned potential's search, with the other methods as single points on those structures, scaled to their own lattices. They're at 0 K, with one guest in a small periodic cell. In our tests on 14 cases in metals, twice the area moved the lowest segregation energy by 0.04 eV on average (6% of the mean size, and at most 0.20 eV), and the change in the work of separation by 0.05 eV on average (5% of the mean size, and at most 0.39 eV). Harder searches on other potentials found a form over 0.05 eV lower, in the bulk or at the boundary, in none of 40 random cases, and on the faces in 1 of 40. This sort missed its lab check, of segregation energies in metals. Differences between guests' enthalpies in one metal were off by 0.43 eV, or 139% of their measured size. The median of three of our higher-energy boundaries stood for a polycrystal. Ours is the lowest site's energy at 0 K, while a measurement is made hot, and averages over many sites."], "members": [{"member": "Mo", "r²SCAN": -0.73, "PBEsol": -0.67, "RPBE": -0.7}, {"member": "W", "r²SCAN": -0.87, "PBEsol": -0.84, "RPBE": -0.8}], "agreement": {"margin": 0.05, "all methods": {"on_each_member's_sign": {"agree": 2, "disagree": 0}, "on_each_pair's_order": {"agree": 1, "disagree": 0}}, "PBEsol against r²SCAN": {"on_each_member's_sign": {"agree": 2, "disagree": 0}, "on_each_pair's_order": {"agree": 1, "disagree": 0}, "mean_difference": 0.045, "mean_absolute_difference_as_percent_of_the_mean_size": 5.6, "mean_absolute_difference_in_changes_between_members_as_percent_of_their_mean_size": 21.4}, "RPBE against r²SCAN": {"on_each_member's_sign": {"agree": 2, "disagree": 0}, "on_each_pair's_order": {"agree": 1, "disagree": 0}, "mean_difference": 0.05, "mean_absolute_difference_as_percent_of_the_mean_size": 6.2, "mean_absolute_difference_in_changes_between_members_as_percent_of_their_mean_size": 28.6}}}, {"quantity": "change in the ideal work of separation, in eV for each guest, when the boundary is parted into two free faces, with the guest in its lowest form on or just under either face", "methods_and_checks": ["r²SCAN relaxations, from a learned potential's search, with the other methods as single points on those structures, scaled to their own lattices. They're at 0 K, with one guest in a small periodic cell. In our tests on 14 cases in metals, twice the area moved the lowest segregation energy by 0.04 eV on average (6% of the mean size, and at most 0.20 eV), and the change in the work of separation by 0.05 eV on average (5% of the mean size, and at most 0.39 eV). Harder searches on other potentials found a form over 0.05 eV lower, in the bulk or at the boundary, in none of 40 random cases, and on the faces in 1 of 40. This sort passed its lab check, of the sign of a guest's effect on cohesion in metals. Most of those measurements are loose, and the size of the change is unchecked."], "members": [{"member": "Mo", "r²SCAN": -1.8, "PBEsol": -1.75, "RPBE": -1.86}, {"member": "W", "r²SCAN": -2.37, "PBEsol": -2.23, "RPBE": -2.4}], "agreement": {"margin": 0.05, "all methods": {"on_each_member's_sign": {"agree": 2, "disagree": 0}, "on_each_pair's_order": {"agree": 1, "disagree": 0}}, "PBEsol against r²SCAN": {"on_each_member's_sign": {"agree": 2, "disagree": 0}, "on_each_pair's_order": {"agree": 1, "disagree": 0}, "mean_difference": 0.095, "mean_absolute_difference_as_percent_of_the_mean_size": 4.6, "mean_absolute_difference_in_changes_between_members_as_percent_of_their_mean_size": 15.8}, "RPBE against r²SCAN": {"on_each_member's_sign": {"agree": 2, "disagree": 0}, "on_each_pair's_order": {"agree": 1, "disagree": 0}, "mean_difference": -0.045, "mean_absolute_difference_as_percent_of_the_mean_size": 2.2, "mean_absolute_difference_in_changes_between_members_as_percent_of_their_mean_size": 5.3}}}]}